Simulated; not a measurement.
{"property": "how strain changes a point defect's energies", "host": "zinc-blende InP", "formula": "InP", "defect": "C on a site of P paired with an interstitial H", "symbol": "C_P–H_i", "method": "Plane-wave PAW DFT, in a supercell of 256 sites with one k-point away from Γ, Gaussian smearing of 0.01 eV and no symmetry, at 0 K and without vibrations, dispersion or spin–orbit coupling. Each charge starts from its own lowest site, structure and spin, which a search of many sites, rebonded shapes and random moves had found in r²SCAN and HSE06, without strain and with an older build. Other low shapes or spins were tried again here, and any that came lower was taken. HSE06 relaxed the atoms to 0.005 eV/Å without strain, and to 0.01 at each strain of the series. DD-r²SCAN and r²SCAN each moved the atoms again, without strain. Each method has its own lattice and elastic constants, and its cutoff's middle is 510 eV in HSE06, 570 eV in DD-r²SCAN and 570 eV in r²SCAN. DD-r²SCAN is a dielectric-dependent global hybrid on r²SCAN, whose 10.3% of exact exchange is the inverse of r²SCAN's optical permittivity. Each relaxed cell was searched for lower electronic states. A strained one starts from the unstrained structure and magnetic order, so another form may come lower under strain. Dipoles come from the stress less the perfect supercell's, averaged over the defect's own symmetry.", "known_error": "Against measurements, and as a share of their mean size, HSE06 missed the volumes of 12 dopants in Si, Ge, GaAs and diamond by 20% on average, the pressure shifts of 16 levels in Si, Ge, GaAs and InP by 19%, and the traceless dipoles of 6 defects in Si and diamond by 26%, with every clear sign right. Most of those levels' shifts are largely the band's own. No other host was checked, and so no oxide or nitride.", "definitions": "Strain and stress are positive in tension. The conventional cell's a lies along x and its b in the plane of x and y, and tensors are listed as xx, yy, zz, yz, xz and xy. The elastic dipole is minus the formation energy's slope in the strain, with the atoms' chemical potentials fixed. The relaxation volume is that energy's slope in the pressure, where 1 Å³ is 6.24 meV/GPa. It's the crystal's change of volume at a fixed number of sites. An atom's listed neighbours are only its nearest, and may leave out bonds that are over about a tenth longer. Under biaxial strain the crystal is a film on the named plane with a free face, and under uniaxial stress a bar along the named direction with free sides, both by linear elasticity. Slopes are for the printed orientation under each equivalent plane or direction. The series takes at each sign the one that lowers the energy most, as if the defect could turn.", "notes": [], "host_crystal": {"space_group": "F-43m", "a_b_c_Å": {"HSE06": [5.902, 5.902, 5.902], "DD-r²SCAN": [5.892, 5.892, 5.892], "r²SCAN": [5.907, 5.907, 5.907]}, "volume_per_atom_Å3": {"HSE06": 25.7, "DD-r²SCAN": 25.57, "r²SCAN": 25.76}, "bulk_modulus_GPa": {"HSE06": 69, "DD-r²SCAN": 71, "r²SCAN": 68}, "elastic_constants_in_HSE06_GPa": {"C11": 100, "C12": 54, "C44": 47}, "band_gap_eV": {"HSE06": 1.36, "DD-r²SCAN": 1.53, "r²SCAN": 1.03}, "gap_under_pressure_meV_per_GPa": {"HSE06": 88.6, "DD-r²SCAN": 87.6, "r²SCAN": 85.4}}, "states": [{"charge": 0, "net_spin_μB": 0, "structure_in_HSE06": {"point_group_within_0.04_Å": "3m", "in_words": "One H lies between the sites, with 1 C at 1.11 Å. One C has 1 H at 1.11 Å and 3 In at 2.21 Å, and lies 0.30 Å from a site of P, which in the perfect crystal has 4 neighbours at a mean 2.56 Å. The host's other largest moves are In by 0.54 Å.", "nearest_atoms_Å": ["H 0.32 -0.32 -0.32", "C -0.32 0.32 0.32", "In -1.51 1.51 -1.11", "In -1.51 -1.10 1.51", "In 1.10 1.51 1.51", "In 1.64 -1.64 -1.64"]}, "Bader_charges_and_volumes_in_HSE06": "H -0.12 e and 6.5 Å³; C -1.03 e and 17.1 Å³; the perfect host's In +0.99 e and 21.4 Å³; the perfect host's P -0.99 e and 30.0 Å³", "elastic_dipole_eV": {"HSE06": [-3.1, -3.1, -3.1, 1.7, -1.7, -1.7], "DD-r²SCAN": [-3.3, -3.3, -3.3, 1.6, -1.6, -1.6], "r²SCAN": [-3.2, -3.2, -3.2, 1.5, -1.5, -1.5]}, "relaxation_volume_Å3": {"HSE06": -7.1, "DD-r²SCAN": -7.4, "r²SCAN": -7.5}, "slopes_of_the_formation_energy": {"meV_per_%_of_biaxial_strain": {"(0 0 1), (0 1 0), (1 0 0)": {"HSE06": 28, "DD-r²SCAN": 30, "r²SCAN": 29}}, "meV_per_%_of_strain_under_uniaxial_stress": {"[1 1 0], [0 1 -1], [1 0 1]": {"HSE06": 32, "DD-r²SCAN": 30, "r²SCAN": 29}, "[1 -1 0], [1 0 -1], [0 1 1]": {"HSE06": -3, "DD-r²SCAN": -1, "r²SCAN": -1}}}}], "agreement_of_the_methods": "Each of the defect's volumes and slopes has 3 methods. Of the 3 that aren't close to zero, they agree on every sign, and their range is a median 5% of the largest size.", "series_in_HSE06": {"hydrostatic_pressure": {"volume_change_%": [-1.5, 0.0, 1.5], "pressure_GPa": [1.08, 0.0, -1.0], "band_gap_eV": [1.456, 1.364, 1.272], "charge_0": {"change_in_formation_energy_meV": [-48, 0, 44], "mean_distance_from_H_to_its_1_nearest_C_Å": [1.105, 1.107, 1.107], "mean_distance_from_C_to_its_1_nearest_H_Å": [1.105, 1.107, 1.107]}}, "biaxial_strain_on_(0 0 1)_unless_another_is_named": {"strain_%": [-2.0, -1.0, 0.0, 1.0, 2.0], "stress_GPa": [-2.05, -0.99, 0.0, 0.94, 1.82], "volume_change_per_unit_strain": 0.93, "band_gap_eV": [1.398, 1.384, 1.364, 1.24, 1.119], "charge_0": {"change_in_formation_energy_meV": [-73, -32, 0, 25, 44], "mean_distance_from_H_to_its_1_nearest_C_Å": [1.105, 1.106, 1.107, 1.106, 1.107], "mean_distance_from_C_to_its_1_nearest_H_Å": [1.105, 1.106, 1.107, 1.106, 1.107]}}, "uniaxial_stress_along_[1 1 0]_unless_another_is_named": {"strain_%": [-1.0, 0.0, 1.0], "stress_GPa": [-0.97, 0.0, 0.94], "volume_change_per_unit_strain": 0.46, "band_gap_eV": [1.339, 1.364, 1.302], "charge_0": {"direction": ["[1 1 0]", null, "[1 -1 0]"], "change_in_formation_energy_meV": [-31, 0, -7], "mean_distance_from_H_to_its_1_nearest_C_Å": [1.106, 1.107, 1.107], "mean_distance_from_C_to_its_1_nearest_H_Å": [1.106, 1.107, 1.107]}}}, "run_times": ["r²SCAN relaxation and search for lower states of the perfect supercell, in the DFT code (256 atoms): 238 s on 32 vCPUs (AMD EPYC).", "r²SCAN relaxation, in the DFT code, 2 runs (257 atoms): 190 to 685 s each on 16 vCPUs (AMD EPYC, Intel Xeon).", "HSE06 relaxation and search for lower states of the perfect supercell, in the DFT code (256 atoms): 87 s on one H200.", "HSE06 relaxation and search for lower states, in the DFT code (257 atoms): 114 s on one H100.", "HSE06 relaxations and searches for lower states under strain of the perfect supercell, in the DFT code, 3 runs (256 atoms): 165 to 314 s each on one H200.", "HSE06 relaxations and searches for lower states under strain of the perfect supercell, in the DFT code (256 atoms): 186 s on one H100.", "HSE06 relaxations and searches for lower states under strain, in the DFT code (257 atoms): 846 s on one H100.", "DD-r²SCAN relaxation and search for lower states of the perfect supercell, in the DFT code (256 atoms): 119 s on one H200.", "DD-r²SCAN relaxation and search for lower states, in the DFT code (257 atoms): 149 s on one H100.", "r²SCAN relaxation and search for lower states, in the DFT code (257 atoms): 563 s on 32 vCPUs (AMD EPYC 9755)."]}